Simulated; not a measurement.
{"material": "amorphous Si₇₃Sc₂₀La₇ oxynitride with 23% N", "family": "silicate, aluminate and oxynitride glasses", "design": {"Al": 0, "Mg": 0, "Sr": 0, "La": 7, "Y": 0, "Sc": 20, "Ta": 0, "Ti": 0, "nitrogen": 23}, "nominal_atomic_percent": {"Si": 27.31, "Sc": 7.48, "La": 2.62, "O": 48.19, "N": 14.39}, "method": "One small cell of this glass, which a learned potential quenched from the melt. r²SCAN in the DFT code relaxed the atoms without spin, in a cell whose volume the potential had set, and HSE06 was run on the result. A gap lies between a cell's highest filled and lowest empty levels at Γ, so tail and defect states count. The formation energy is from the elements' crystals and O₂ and N₂ molecules, with no correction. The quench is many orders of magnitude faster than any real melt's, and the glass has no hydrogen or pores, so a deposited film may be denser or lighter. This composition may crystallise, unmix or lose nitrogen when it is really melted.", "check_against_measurements": "None of these values has been checked against measurements.", "atoms_in_the_cell": {"La": 3, "N": 11, "O": 39, "Sc": 6, "Si": 21}, "shows_crystalline_order": false, "formation_energy_ev_per_atom": -2.674, "r2scan_gap_ev": 3.571, "hse06_gap_ev": 4.876, "relaxation": {"converged": true, "steps": 10, "energy_change_ev": -0.198, "largest_force_left_ev_per_angstrom": 0.047}, "structure_from_the_learned_potential": {"cubic_cell_side_angstrom": 10.233, "positions_angstrom": {"La": [[9.72, 9.65, 4.458], [1.359, 7.939, 8.509], [3.523, 4.699, 7.135]], "N": [[7.526, 6.294, 1.568], [7.185, 1.356, 2.027], [7.364, 2.324, 9.658], [6.301, 6.711, 6.877], [9.852, 6.814, 10.086], [3.724, 1.027, 6.579], [0.827, 4.349, 0.047], [8.372, 8.971, 2.512], [5.41, 9.186, 7.953], [3.679, 3.898, 9.623], [8.888, 2.948, 7.392]], "O": [[5.643, 1.254, 4.526], [5.982, 4.151, 0.758], [0.841, 1.59, 6.057], [8.406, 3.613, 1.612], [6.341, 1.481, 7.296], [3.558, 7.067, 7.33], [1.837, 1.844, 9.962], [0.904, 5.917, 2.283], [1.467, 1.298, 2.216], [8.848, 1.821, 4.838], [4.185, 5.642, 1.611], [8.548, 5.781, 5.91], [7.223, 7.869, 9.606], [6.354, 4.004, 7.626], [6.393, 10.018, 0.31], [0.142, 4.027, 5.375], [1.651, 3.602, 7.971], [2.826, 5.388, 4.172], [1.842, 9.59, 5.308], [9.625, 1.262, 0.673], [1.581, 10.036, 7.868], [0.565, 6.672, 4.698], [7.931, 5.509, 9.015], [4.499, 8.243, 0.029], [2.476, 7.851, 3.196], [4.509, 1.143, 9.198], [6.442, 4.228, 3.264], [4.388, 3.474, 5.223], [4.0, 2.59, 2.065], [5.316, 5.857, 9.176], [3.073, 1.434, 4.191], [8.415, 8.426, 5.789], [1.426, 9.552, 0.455], [4.786, 8.415, 5.418], [0.56, 5.934, 7.218], [3.705, 10.137, 2.262], [2.155, 6.828, 0.164], [7.04, 6.904, 4.148], [5.97, 8.679, 2.462]], "Sc": [[2.992, 8.4, 1.207], [4.291, 4.402, 3.209], [3.564, 9.285, 4.244], [5.445, 1.999, 0.391], [7.135, 2.332, 3.874], [9.952, 4.498, 8.515]], "Si": [[7.281, 7.631, 2.724], [7.542, 7.062, 5.696], [7.148, 4.647, 1.839], [8.246, 2.122, 0.829], [6.538, 5.547, 8.125], [10.145, 5.6, 5.756], [3.058, 1.366, 2.56], [0.848, 5.927, 0.648], [0.981, 0.866, 0.68], [2.063, 3.414, 9.578], [8.2, 6.71, 10.213], [7.315, 2.626, 8.011], [4.947, 7.864, 6.921], [4.986, 0.631, 7.761], [5.843, 8.777, 9.586], [9.77, 2.597, 5.988], [4.319, 1.862, 5.202], [2.011, 0.51, 6.51], [1.755, 6.42, 3.565], [4.624, 5.004, 0.192], [7.03, 9.874, 1.858]]}}, "structure_relaxed_by_dft": {"cubic_cell_side_angstrom": 10.233, "positions_angstrom": {"La": [[9.705, 9.706, 4.437], [1.393, 7.996, 8.497], [3.316, 4.735, 7.102]], "N": [[7.514, 6.265, 1.538], [7.233, 1.287, 2.047], [7.373, 2.285, 9.668], [6.305, 6.717, 6.856], [9.826, 6.749, 10.013], [3.764, 1.021, 6.581], [0.831, 4.374, 0.056], [8.403, 8.907, 2.496], [5.41, 9.192, 7.949], [3.61, 3.955, 9.539], [8.908, 2.953, 7.404]], "O": [[5.716, 1.411, 4.55], [5.952, 4.114, 0.699], [0.856, 1.564, 6.062], [8.352, 3.564, 1.658], [6.386, 1.463, 7.28], [3.55, 7.122, 7.309], [1.888, 1.85, 10.052], [0.834, 5.976, 2.273], [1.458, 1.264, 2.278], [8.888, 1.851, 4.836], [4.165, 5.61, 1.583], [8.608, 5.81, 5.984], [7.216, 7.88, 9.607], [6.364, 3.979, 7.628], [6.401, 10.009, 0.318], [0.188, 4.033, 5.397], [1.544, 3.519, 8.001], [2.784, 5.405, 4.124], [1.848, 9.556, 5.398], [9.657, 1.273, 0.682], [1.643, 10.11, 7.946], [0.551, 6.678, 4.698], [7.874, 5.497, 9.012], [4.499, 8.245, 0.013], [2.439, 7.873, 3.191], [4.559, 1.165, 9.188], [6.387, 4.229, 3.225], [4.252, 3.503, 5.225], [3.953, 2.594, 2.079], [5.283, 5.868, 9.149], [3.127, 1.342, 4.21], [8.432, 8.444, 5.785], [1.414, 9.555, 0.48], [4.813, 8.458, 5.398], [0.684, 5.913, 7.207], [3.699, 10.126, 2.259], [2.139, 6.86, 0.178], [7.107, 6.874, 4.152], [5.996, 8.611, 2.439]], "Sc": [[3.013, 8.414, 1.202], [4.233, 4.402, 3.185], [3.513, 9.271, 4.267], [5.477, 1.944, 0.405], [7.213, 2.387, 3.812], [9.94, 4.586, 8.572]], "Si": [[7.302, 7.58, 2.71], [7.584, 7.064, 5.706], [7.094, 4.624, 1.792], [8.257, 2.084, 0.836], [6.492, 5.525, 8.106], [10.197, 5.602, 5.776], [3.056, 1.346, 2.582], [0.834, 5.956, 0.64], [1.0, 0.867, 0.724], [2.029, 3.398, 9.587], [8.175, 6.7, 10.18], [7.344, 2.612, 8.007], [4.951, 7.882, 6.9], [5.03, 0.639, 7.75], [5.839, 8.786, 9.581], [9.801, 2.605, 6.017], [4.335, 1.894, 5.212], [2.039, 0.518, 6.554], [1.709, 6.445, 3.541], [4.597, 4.984, 0.146], [7.058, 9.813, 1.856]]}}, "run_times": ["a learned potential's quench at 7 K/ps in LAMMPS, 4 melts to a run, 4 runs (398 to 401 atoms): 4,602 to 4,833 s each on 4 vCPUs (AMD EPYC).", "a learned potential's quench of 6 small cells in LAMMPS (80 atoms): 231 s on 4 vCPUs (AMD EPYC).", "r²SCAN relaxation, 6 runs (80 to 83 atoms): 32 to 89 s each on 16 vCPUs (AMD EPYC, Intel Xeon).", "r²SCAN single point, 6 runs (80 to 83 atoms): 6 to 21 s each on 16 vCPUs (AMD EPYC, Intel Xeon).", "HSE06 single point, 6 runs (80 to 83 atoms): 13 to 27 s each on 16 vCPUs (AMD EPYC, Intel Xeon)."]}